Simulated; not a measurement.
{"reaction": "Co(CO)3 + CH3CH2I → Co(C2H5)I(CO)3", "what": "Oxidative addition in the gas: the metal inserts into the C–I bond of CH3CH2I.", "about": "One reaction of two uncharged molecules in the gas. The first is a precursor for atomic layer or chemical vapour deposition, a fragment of one or the product of its earlier exchanges, and the other a co-reactant, etchant, by-product or radical that it may meet. Such reactions run where doses overlap, and are only analogues of those on a surface. The reaction was listed by rule, so the same pair may react faster in another way, and its molecules may never have been made. Each is taken as a monomer, though some, such as BH3 and many of Al's, dimerise. Formulas show which atoms are joined, and no multiple bonds.", "method": {"program": "PySCF 2.15.1, in Gaussian basis sets with density fitting. Elements beyond Kr have scalar-relativistic core potentials, and lighter ones no relativity.", "search": "The learned potential OrbMol-v2 searched each molecule's shapes, conformers and spins. It sought the path from random guesses with the bonds half made, and by drawing the free molecules together, and followed each saddle down on both sides. Isomers of one complex are taken to interconvert freely.", "structures": "The lowest few forms of each molecule and the lowest path's saddles were relaxed in ωB97X-D3(BJ), in def2-TZVP with def2-SVP on C and H. So were that path's intermediates, and the reactants' complex and the deepest one where the potential binds them by over 34 kJ/mol, in one whole spin. That functional also gave the harmonic vibrations (by finite differences), the dipoles, the Mayer bond orders and the Hirshfeld charges, whose free atoms are spherical, spin-restricted Hartree–Fock ones.", "energies": "Single points on those structures in def2-TZVPD, with no counterpoise correction. ωB97M-V is the main method, and each molecule has the spin that is lowest in it. Open shells are unrestricted, and so is a singlet saddle, pair's complex or molecule with a partly filled d shell, where ωB97X-D3(BJ) finds that lower. Those states were tested for stability only in that functional, from which the others start. The d⁰ molecules of Cr, Ru and Os were tested too, unless a doubt says otherwise, but are taken as open shells only where all four functionals prefer that by 8 kJ/mol or more, since exact exchange favours it. Other singlet molecules are restricted and untested. r²SCAN has no exact exchange, and usually puts barriers too low. Spin–orbit coupling is left out, but for the levels of free O, OH and halogen atoms, which are from separate first-order PBE0 runs in our DFT code.", "thermal_terms": "Ideal gases at 1 bar, of rigid rotors with unscaled harmonic vibrations, each in one conformer. The entropy of modes under about 100 cm⁻¹ is damped by Grimme's formula. All the methods share these terms.", "rates": "Transition-state theory from the free reactants over each saddle, with Eckart's tunnelling. That is in series with their meeting, as hard spheres 5 Å across, and with the products' parting, by detailed balance with such a meeting (or for a single product, with its falling apart at kT/h). They're forward rates, in the limit of high pressure, with any complex in a steady state. An error of 10 kJ/mol changes one eightfold at 300 °C. The shared entropies' error can be tenfold too, and isn't in the spread."}, "known_errors": ["Against measurements on small molecules, ωB97M-V missed three of our five marks. Its reaction enthalpies are off by 7 kJ/mol on average (8%) in 27 cases with no transition metal, which passed, and by 20 (24%) in 14 with one, which missed. Its 16 rates of abstraction are off threefold on average, which passed. Its 12 other rates are off twentyfold, and their changes between like cases by 106%, which missed. The worst are its only two of transition metals: Ti(NMe2)4 with NH3 is ten million times too slow, for no known reason, and Fe(CO)4 with H2, which changes spin, 20,000 times too fast. Its 20 activation energies are off by 7 kJ/mol (42%), which missed. In that order CCSD(T), which lacks that Ti case, is off by 6%, 16%, elevenfold, eightfold and 21%. Four more cases have no calculated rate. Nearly all the rates are of silanes and germanes, and none is of Mo, W, Ru, Rh or Ir, nor of an exchange between centres, a silylation, an addition to an oxo or a transfer of O.", "In 47 random cases with a rate, most of them small, a separate search from other random starts gave one over ten times higher in 1 (2%), by 300,000 times, and over ten times lower in 2.", "DFT refines only the potential's lowest saddle for a stage, unless that fails. "], "molecules": {"Co(CO)3": {"spin": "doublet", "charges_e": ["Co +0.06"], "dipole_D": 0.0, "symmetry_number": 6}, "CH3CH2I": {"spin": "singlet", "reacting_bonds": ["C–I 2.13 Å, order 1.03"], "charges_e": ["C -0.08"], "dipole_D": 1.91, "symmetry_number": 1}, "Co(C2H5)I(CO)3": {"spin": "doublet", "reacting_bonds": ["Co–C 2.01 Å, order 0.92", "Co–I 2.54 Å, order 0.89"], "charges_e": ["Co +0.03"], "dipole_D": 4.0, "symmetry_number": 1}}, "the_parted_bond_in_the_product": "C–I 4.49 Å, order 0.04", "reaction_enthalpy_at_298_K_kJ_mol": {"ωB97M-V": -87.3, "PW6B95-D3(BJ)": -79.8, "PBE0-D3(BJ)": -78.5, "r²SCAN-D4": -88.7, "range": "10.2 kJ/mol, 12% of their mean size", "signs": "agree"}, "of_which_zero_point_kJ_mol": 2.7, "reaction_entropy_at_298_K_J_mol_K": -161.7, "ωB97M-V_reaction_free_energy_at_1_bar_kJ_mol": {"100 °C": -26.0, "200 °C": -8.7, "300 °C": 8.6, "400 °C": 25.9}, "paths": [{"whole_spin": "doublet", "tries": 128, "path": "The lowest found. A lower one may exist.", "stages": [{"saddle_between": "the reactants' complex and the product, by descents in DFT", "imaginary_mode_cm-1": "374i", "enthalpy_over_the_free_reactants_at_298_K_kJ_mol": {"ωB97M-V": 63.6, "PW6B95-D3(BJ)": 52.9, "PBE0-D3(BJ)": 51.0, "r²SCAN-D4": 14.8, "range": "48.8 kJ/mol, 107% of their mean size", "signs": "agree"}, "of_which_zero_point_kJ_mol": -1.2, "entropy_at_298_K_J_mol_K": -166.8, "parting": ["C–I 2.50 Å, order 0.55"], "forming": ["Co–C 2.17 Å, order 0.50", "Co–I 2.51 Å, order 0.66"], "charge_on_the_first_reactants_atoms_e": -0.05, "spin_on_them": 0.61, "structure_Å": "Co 0.00 0.00 0.00; C 0.77 1.56 -0.60; O 1.19 2.57 -0.91; C -0.07 -0.60 1.74; O -0.16 -0.92 2.83; C -1.69 0.70 0.04; O -2.75 1.11 0.02; C 2.47 -1.00 -1.89; H 2.29 -0.01 -2.31; H 2.30 -1.74 -2.69; H 3.54 -1.06 -1.61; C 1.62 -1.28 -0.67; H 1.89 -0.60 0.17; H 1.68 -2.30 -0.30; I -0.62 -1.77 -1.66"}], "lowest_complexes_found": [{"what": "the reactants' complex", "enthalpy_over_the_free_reactants_at_298_K_kJ_mol": {"ωB97M-V": -51.2, "PW6B95-D3(BJ)": -51.8, "PBE0-D3(BJ)": -60.5, "r²SCAN-D4": -78.2, "range": "27.0 kJ/mol, 45% of their mean size", "signs": "agree"}, "entropy_at_298_K_J_mol_K": -150.8, "parting": ["C–I 2.14 Å, order 0.99"], "forming": ["Co–C 3.64 Å, order 0.00", "Co–I 2.51 Å, order 0.57"], "charge_on_the_first_reactants_atoms_e": -0.23, "spin_on_them": 0.97}]}], "rates": {"°C": [100, 200, 300, 400], "log10_rate_constant_cm3_per_molecule_and_s": {"ωB97M-V": [-24.1, -22.1, -20.8, -19.8], "PW6B95-D3(BJ)": [-22.6, -20.9, -19.8, -19.0], "PBE0-D3(BJ)": [-22.3, -20.7, -19.6, -18.8], "r²SCAN-D4": [-17.2, -16.7, -16.3, -16.0], "range": [6.9, 5.4, 4.5, 3.8]}, "ωB97M-V_log10_chance_per_collision": [-14.5, -12.5, -11.3, -10.3], "ωB97M-V_limited_at_300_°C_by": "a saddle", "ωB97M-V_tunnelling_factor_at_the_highest_saddle": [1.1, 1.1, 1.0, 1.0]}, "doubts": ["A single product has to lose its energy in collisions, so at a reactor's low pressure the rate can be far lower, or the product may fall apart in another way.", "Only side-on paths were sought, and none by attack on the carbon's back or by radicals.", "Some of these results are doubtful; see the notes after them."], "notes_on_the_results": {"doubts": ["The product's values are for its lowest isomer, whose new ligands are 163° apart. The path may end in a higher isomer that has them side by side, and no way between the two was sought."]}, "run_times": ["search over shapes, conformers and spins, with the learned potential OrbMol-v2, 3 runs (7 to 15 atoms): 19 to 46 s each on 4 vCPUs (AMD EPYC, Intel Xeon).", "ωB97X-D3(BJ) relaxations and vibrations, and single points in four functionals, in PySCF, 2 runs (7 to 15 atoms): 1,132 to 4,267 s each on 16 vCPUs (AMD EPYC).", "ωB97X-D3(BJ) relaxations and vibrations, and single points in four functionals, in PySCF (8 atoms): 100 s on 4 vCPUs (AMD EPYC).", "search for a reaction's path, with the learned potential OrbMol-v2, 2 runs (15 atoms): 267 to 645 s each on 16 vCPUs (AMD EPYC, Intel Xeon).", "ωB97X-D3(BJ) saddle search and vibrations, and single points in four functionals, in PySCF (15 atoms): 7,336 s on 8 vCPUs (AMD EPYC).", "ωB97X-D3(BJ) relaxation of a complex, its vibrations, and single points in four functionals, in PySCF (15 atoms): 2,929 s on 8 vCPUs (AMD EPYC)."]}